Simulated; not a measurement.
{"formula": "Ca2Zn2I", "space_group": "P6_3/mmc", "property": "Bader charges", "method": {"name": "r²SCAN+rVV10, with Bader's analysis of the density", "program": "our DFT code", "known_error": "In our tests on over 100 crystals, our DFT code's and VASP's mean charges of an element differed by 0.01 e in the median, and by about 0.3 e at most, in perchlorates, where our DFT code's match a calculation with all the electrons."}, "notes": ["A Bader charge is not an oxidation state: in a salt it's usually smaller, and in an alloy it also counts how the atoms share the space.", "Our own script averages the atoms' charges, and gives any maximum of the density on a bond between two like atoms of a non-metal or metalloid to those atoms.", "Electrons between the atoms, as in an electride, count as an atom's unless the density has a maximum there.", "The values leave out spin–orbit coupling."], "values": {"mean_charges_e": {"Ca": 1.4, "Zn": -0.94, "I": -0.93}, "mean_basin_volumes_Å3": {"Ca": 15.9, "Zn": 27.1, "I": 49.8}}, "structure": {"cell": {"a": 4.287, "c": 17.064}, "sites": [["Ca", "4e", 0, 0, 0.1123], ["Zn", "4f", "1/3", "2/3", 0.5022], ["I", "2c", "1/3", "2/3", 0.25]], "relaxed_in": "r²SCAN+rVV10", "starting_structure": "a guess, made by putting other elements into another crystal's structure, and relaxing or resizing it with learned potentials"}, "ground_state": {"method": "r²SCAN+rVV10", "program": "our DFT code", "energy_above_hull_meV_per_atom": 0, "magnetic_order": "none"}, "run_times": {"this_property": ["Our DFT code, r²SCAN+rVV10 single point with Bader charges (10 atoms, 432 k-points): 15 s on 4 vCPUs (AMD EPYC)."]}}